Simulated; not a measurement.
{"material": "P2₁/c Mg₃P₂O₈(011) on Fm-3m HfO₂(110)", "family": "junctions of semiconductors and insulators", "design": {"substrate": "HfO2 Fm-3m", "film": "Mg3P2O8", "fit": 1}, "method": "One abrupt interface between two stoichiometric slabs in vacuum, at 0 K, with the film strained to the substrate. Indices are on the axes of each space group's standard setting. Each crystal was relaxed beforehand in r²SCAN+rVV10 in VASP. The learned potential PET-MAD ranked its faces and endings, and with D3 chose the arrangement, and but for magnetic metals and some other magnets set the film's thinning and inner displacements and each slab's far face, which DFT holds as they are. r²SCAN+rVV10 in our DFT code (PAW, 480 eV, dipole correction) relaxed up to 6 Å on each side of the interface, and the same atoms of each slab alone, for up to three pairs of endings. The values are those of the pair with the highest work of separation less the cost of its two cuts, which is the potential's less what the bare slabs gain in DFT. Band edges are those of the unstrained bulk crystals in HSE06, plus any spin–orbit shift from r²SCAN in VASP, lined up by the atoms' potentials in each slab's middle, and followed to the interface along any field there.", "check_against_measurements": {"summary": "The valence offsets were compared with published measurements on 103 pairs, whatever face was measured, and the conduction offsets on 40, many of them derived from measured gaps. They were 0.91 and 0.93 eV off (root mean square). Half of the valence offsets were within 0.38 eV, but 19 missed by over 1 eV, and the worst by 3.9 eV. Sorted afterwards, those with a face that is said to be made neutral by a partly filled plane, or with a warning of a field, did no better than predicting no change, and those with a gap of over 6 eV were about 1.2 eV off. The work and the dipole are unchecked. About a fifth of the library was added after this comparison: most of its magnets, ordered alloys and semimetals, every crystal of over 24 atoms, and those with Pr, Nd or a noble gas.", "properties": {"valence offset": {"bar": "missed, with a mean error in a change of 0.92 eV, against a bar of 0.35 and 1.76 for predicting no change", "least_change_taken_as_resolved": "0.95 eV"}, "conduction offset": {"bar": "missed, with a mean error in a change of 0.70 eV, against a bar of 0.35 and 1.42 for predicting no change", "least_change_taken_as_resolved": "0.95 eV"}}}, "known_limit": "Our DFT code often warns that a k-mesh, which is shifted off Γ, lacks the crystal's symmetry. For 107 bulk crystals with that warning, the HSE06 gaps were within 0.1 eV of VASP's. Its effect on the slabs is untested.", "warnings": ["Only those faces of Mg₃P₂O₈ that have small cells were tried, so it may have one of lower energy.", "Nothing tests how far the two crystals would react in time, or whether this interface could be grown. Other faces, endings or oxygen contents can give very different values."], "caution": "Some of these results are doubtful; see the notes after them.", "substrate": {"formula": "HfO2", "space_group": "Fm-3m", "lattice_lengths_A": [5.038, 5.038, 5.038], "face": "(110)", "cells_in_the_ending": 1, "outer_planes_before_relaxing": "HfO₂, HfO₂ at 1.8 Å", "on_the_relaxed_bare_face": "each element's outermost atom lies at a depth of 0.0 Å for O and 0.3 Å for Hf", "hse06_gap_eV": 5.43, "r2scan_rvv10_gap_without_spin_orbit_coupling_eV": 4.29, "spin_orbit_coupling_included": true, "bare_ionisation_energy_eV": 6.61, "bare_electron_affinity_eV": 1.18}, "film": {"formula": "Mg3P2O8", "space_group": "P2_1/c", "lattice_lengths_A": [5.07, 8.137, 8.786], "face": "(011)", "cells_in_the_ending": 1, "outer_planes_before_relaxing": "O, MgO at 1.0 Å, P at 1.3 Å, O₂ at 1.8 Å", "on_the_relaxed_bare_face": "each element's outermost atom lies at a depth of 0.0 Å for O, 0.9 Å for Mg and 1.2 Å for P", "note": "The lattice lengths are the unstrained crystal's, and the bare levels the strained film's.", "hse06_gap_eV": 7.24, "r2scan_rvv10_gap_without_spin_orbit_coupling_eV": 5.93, "spin_orbit_coupling_included": false, "bare_ionisation_energy_eV": 9.21, "bare_electron_affinity_eV": 1.97}, "fit": "1 cell of Mg₃P₂O₈(011) on 3 of HfO₂(110), with [100] along [001], in 53.8 Å² and 203 atoms; the film is strained by +0.7% and −4.8% in the plane and +1.2% along its normal", "values": {"valence_offset_eV": -0.78, "conduction_offset_eV": 1.03, "work_of_separation_J_per_m2": 1.4, "shortest_distance_across_A": 1.95, "interface_dipole_eV": 1.82, "alignment": "straddling (type I), with the lower conduction edge in HfO₂ and the higher valence edge in HfO₂"}, "standard_errors": {}, "definitions": {"valence_offset_eV": "The film's valence edge less the substrate's.", "conduction_offset_eV": "The film's conduction edge less the substrate's.", "work_of_separation_J_per_m2": "The energy to part the interface into two relaxed slabs, with the film still strained.", "shortest_distance_across_A": "The shortest distance between an atom of the substrate and one of the film.", "interface_dipole_eV": "How far joining raises the film's levels against the substrate's, from where a common vacuum level puts them."}, "search": ["the learned potential PET-MAD, with D3's dispersion, relaxed 32 placings, and has a work of separation of 1.45 J/m² for this one", "HfO₂ ends, before relaxing and in one cell of its face, in HfO₂, HfO₂ at 1.8 Å", "Mg₃P₂O₈ ends, before relaxing and in one cell of its face, in O, MgO at 1.0 Å, P at 1.3 Å, O₂ at 1.8 Å"], "other_endings": [], "bonding": "shortest distance across 1.95 Å (Mg–O, the film's atom first); contacts within 1.17 times their covalent radii and 0.7 Å of both atoms' shortest: Mg–O 3.7 per nm² at 1.95–2.00 Å, O–Hf 3.7 per nm² at 2.12–2.16 Å", "structure": {"cell_A": [[0.0, 5.038, 0.0], [-10.687, 0.0, 0.0], [0.0, 0.0, 56.0]], "symbols": "Hf O O Hf O O Hf O O Hf O O Hf O O Hf O O Hf O O Hf O O Hf O O Hf O O Hf O O Hf O O Hf O O Hf O O Hf O O Hf O O Hf O O Hf O O Hf O O Hf O O Hf O O Hf O O Hf O O Hf O O Hf O O Hf O O Hf O O Hf O O Hf O O Hf O O Hf O O Hf O O Hf O O O Mg O P O O Mg O O O O P Mg Mg P O O O O Mg O O O P O Mg Mg O P O O O Mg O O O O P Mg Mg P O O O O Mg O O O P O Mg Mg O P O O O Mg O O O O P Mg Mg P O O O O Mg O O O P O Mg Mg O P O O O Mg O O O O P Mg Mg P O O O O Mg O O P O Mg O", "substrate_atoms": 99, "positions_from_the_learned_potential_A": [[-3.56, 5.03, 6.91], [-5.34, 1.21, 6.65], [-5.34, 3.82, 6.65], [-5.34, 2.52, 8.31], [-3.56, 3.76, 8.48], [-7.12, 1.26, 8.48], [-7.13, 0.0, 10.33], [-5.34, 1.26, 10.26], [-5.34, 3.78, 10.26], [-5.34, 2.52, 12.04], [-7.12, 3.78, 12.04], [-3.56, 1.26, 12.04], [-7.12, 0.0, 13.83], [-5.34, 1.26, 13.83], [-5.34, 3.78, 13.83], [-5.34, 2.52, 15.61], [-7.12, 3.78, 15.61], [-7.12, 1.26, 15.61], [-7.12, 0.0, 17.39], [-5.34, 1.26, 17.39], [-5.34, 3.78, 17.39], [-5.34, 2.52, 19.17], [-7.12, 3.78, 19.17], [-7.12, 1.26, 19.17], [-7.12, 0.04, 20.88], [-5.44, 1.37, 21.11], [-5.39, 3.89, 20.94], [-5.15, 2.27, 23.03], [-6.93, 3.25, 23.16], [-7.76, 0.75, 22.89], [-7.4, 4.76, 24.54], [-5.47, 0.5, 24.05], [-4.47, 2.98, 24.85], [-10.69, 5.03, 6.91], [-1.78, 1.21, 6.65], [-1.78, 3.82, 6.65], [-1.78, 2.52, 8.31], [-10.69, 3.76, 8.48], [-3.56, 1.26, 8.48], [-3.56, 0.0, 10.33], [-1.78, 1.26, 10.26], [-1.78, 3.78, 10.26], [-1.78, 2.52, 12.04], [-3.56, 3.78, 12.04], [-0.0, 1.26, 12.04], [-3.56, 0.0, 13.83], [-1.78, 1.26, 13.83], [-1.78, 3.78, 13.83], [-1.78, 2.52, 15.61], [-3.56, 3.78, 15.61], [-3.56, 1.26, 15.61], [-3.56, 0.0, 17.39], [-1.78, 1.26, 17.39], [-1.78, 3.78, 17.39], [-1.78, 2.52, 19.17], [-3.56, 3.78, 19.17], [-3.56, 1.26, 19.17], [-3.63, 4.97, 20.93], [-1.56, 1.58, 21.06], [-1.82, 4.13, 20.71], [-1.69, 2.27, 23.06], [-3.45, 3.53, 22.63], [-3.38, 1.01, 22.75], [-3.43, 4.74, 24.39], [-1.74, 0.97, 24.66], [-1.68, 3.57, 24.69], [-7.12, 5.03, 6.91], [-8.91, 1.21, 6.65], [-8.91, 3.82, 6.65], [-8.9, 2.52, 8.31], [-7.12, 3.76, 8.48], [-10.69, 1.26, 8.48], [-0.0, 0.0, 10.33], [-8.91, 1.26, 10.26], [-8.91, 3.78, 10.26], [-8.91, 2.52, 12.04], [0.0, 3.78, 12.04], [-7.12, 1.26, 12.04], [0.0, 0.0, 13.83], [-8.91, 1.26, 13.83], [-8.91, 3.78, 13.83], [-8.91, 2.52, 15.61], [0.0, 3.78, 15.61], [0.0, 1.26, 15.61], [0.0, 0.0, 17.39], [-8.91, 1.26, 17.39], [-8.91, 3.78, 17.39], [-8.91, 2.52, 19.17], [0.0, 3.78, 19.17], [0.0, 1.26, 19.17], [-0.06, 0.04, 20.91], [-8.93, 1.32, 20.85], [-8.8, 3.82, 21.06], [-8.91, 2.5, 22.65], [-0.11, 3.65, 22.63], [-10.51, 1.11, 22.95], [-0.0, 4.78, 24.46], [-9.1, 0.57, 25.53], [-9.05, 3.41, 24.46], [-2.83, 3.89, 49.35], [-3.4, 2.27, 48.42], [-0.46, 4.34, 48.49], [-1.96, 4.39, 48.19], [-2.3, 0.81, 47.79], [-5.07, 1.94, 47.56], [-9.85, 3.9, 47.23], [-2.33, 3.43, 47.01], [-10.5, 2.12, 46.53], [-8.21, 2.83, 46.52], [-8.72, 0.33, 46.54], [-5.07, 1.97, 46.05], [-1.76, 1.77, 46.0], [-7.15, 4.36, 45.76], [-9.12, 1.7, 46.01], [-5.4, 3.39, 45.55], [-6.07, 0.95, 45.43], [-3.72, 1.49, 45.42], [-1.03, 0.14, 44.85], [-4.47, 4.86, 44.61], [-9.12, 1.64, 44.47], [-1.13, 2.74, 44.16], [-7.6, 4.19, 43.82], [-1.47, 4.17, 43.77], [-2.99, 4.22, 43.55], [-0.1, 1.3, 43.38], [-8.2, 2.5, 42.97], [-5.33, 4.67, 42.79], [-6.84, 4.68, 42.56], [-0.77, 4.67, 42.48], [-7.22, 1.05, 42.15], [-9.84, 2.2, 41.92], [-3.84, 4.01, 41.76], [-7.24, 3.65, 41.49], [-4.68, 2.35, 40.96], [-2.33, 2.9, 40.87], [-3.0, 0.46, 40.81], [-9.89, 2.22, 40.38], [-6.62, 2.05, 40.37], [-1.27, 4.57, 40.37], [-3.34, 1.87, 40.35], [-10.23, 3.64, 39.93], [-0.22, 1.19, 39.86], [-8.56, 1.75, 39.78], [-6.0, 0.45, 39.25], [-9.39, 0.08, 38.97], [-3.39, 1.89, 38.82], [-6.01, 3.05, 38.6], [-1.77, 4.46, 38.26], [-6.39, 4.45, 38.18], [-7.9, 4.46, 37.95], [-5.04, 1.59, 37.77], [-2.43, 2.78, 37.38], [-10.25, 4.95, 37.2], [-1.07, 4.96, 36.97], [-5.69, 4.95, 36.89], [-1.45, 1.33, 36.56], [-4.07, 2.48, 36.33], [-8.76, 4.29, 36.18], [-1.48, 3.93, 35.9], [-9.6, 2.62, 35.37], [-7.25, 3.18, 35.28], [-7.92, 0.74, 35.22], [-4.12, 2.5, 34.8], [-0.85, 2.33, 34.78], [-6.19, 4.84, 34.78], [-8.26, 2.15, 34.77], [-4.46, 3.92, 34.34], [-5.14, 1.47, 34.28], [-2.79, 2.03, 34.19], [-0.23, 0.73, 33.66], [-3.62, 0.36, 33.38], [-8.31, 2.17, 33.24], [-0.24, 3.32, 33.01], [-6.69, 4.74, 32.67], [-0.63, 4.73, 32.59], [-2.14, 4.74, 32.36], [-9.96, 1.87, 32.18], [-7.39, 3.06, 31.75], [-4.47, 0.18, 31.6], [-5.99, 0.17, 31.38], [-10.54, 0.18, 31.34], [-6.39, 1.59, 30.99], [-9.03, 2.7, 30.61], [-2.98, 4.57, 30.55], [-6.4, 4.16, 30.34], [-3.7, 2.84, 29.85], [-1.35, 3.42, 29.81], [-2.02, 0.96, 29.59], [-9.02, 2.66, 29.06], [-5.71, 2.51, 29.29], [-0.25, 0.0, 29.38], [-2.36, 2.42, 29.18], [-9.36, 4.07, 28.52], [-10.01, 1.59, 28.55], [-7.67, 2.19, 28.5], [-5.16, 0.8, 28.44], [-8.52, 0.59, 27.43], [-2.37, 2.54, 27.68], [-5.16, 3.44, 27.59], [-5.29, 4.91, 27.26], [-6.69, 0.05, 26.56], [-3.88, 2.29, 26.56], [-4.12, 0.29, 26.31]], "relaxed_positions_A": [[-3.56, 5.03, 6.91], [-5.34, 1.21, 6.65], [-5.34, 3.82, 6.65], [-5.34, 2.52, 8.31], [-3.56, 3.76, 8.48], [-7.12, 1.26, 8.48], [-7.13, 0.0, 10.33], [-5.34, 1.26, 10.26], [-5.34, 3.78, 10.26], [-5.34, 2.52, 12.04], [-7.12, 3.78, 12.04], [-3.56, 1.26, 12.04], [-7.12, 0.0, 13.83], [-5.34, 1.26, 13.83], [-5.34, 3.78, 13.83], [-5.34, 2.52, 15.61], [-7.12, 3.78, 15.61], [-7.12, 1.26, 15.61], [-7.12, 0.0, 17.39], [-5.34, 1.26, 17.39], [-5.34, 3.78, 17.39], [-5.34, 2.52, 19.17], [-7.12, 3.78, 19.17], [-7.12, 1.26, 19.17], [-7.12, 0.05, 20.89], [-5.44, 1.36, 21.09], [-5.39, 3.89, 20.94], [-5.15, 2.28, 23.02], [-6.94, 3.25, 23.14], [-7.77, 0.75, 22.89], [-7.4, 4.76, 24.54], [-5.47, 0.49, 24.01], [-4.47, 2.98, 24.84], [-10.69, 5.03, 6.91], [-1.78, 1.21, 6.65], [-1.78, 3.82, 6.65], [-1.78, 2.52, 8.31], [-10.69, 3.76, 8.48], [-3.56, 1.26, 8.48], [-3.56, 0.0, 10.33], [-1.78, 1.26, 10.26], [-1.78, 3.78, 10.26], [-1.78, 2.52, 12.04], [-3.56, 3.78, 12.04], [0.0, 1.26, 12.04], [-3.56, 0.0, 13.83], [-1.78, 1.26, 13.83], [-1.78, 3.78, 13.83], [-1.78, 2.52, 15.61], [-3.56, 3.78, 15.61], [-3.56, 1.26, 15.61], [-3.56, 0.0, 17.39], [-1.78, 1.26, 17.39], [-1.78, 3.78, 17.39], [-1.78, 2.52, 19.17], [-3.56, 3.78, 19.17], [-3.56, 1.26, 19.17], [-3.63, 4.97, 20.93], [-1.55, 1.6, 21.06], [-1.82, 4.15, 20.71], [-1.7, 2.28, 23.06], [-3.45, 3.54, 22.61], [-3.38, 1.02, 22.74], [-3.44, 4.75, 24.37], [-1.75, 0.97, 24.65], [-1.68, 3.57, 24.68], [-7.12, 5.03, 6.91], [-8.91, 1.21, 6.65], [-8.91, 3.82, 6.65], [-8.9, 2.52, 8.31], [-7.12, 3.76, 8.48], [-10.69, 1.26, 8.48], [-0.0, 0.0, 10.33], [-8.91, 1.26, 10.26], [-8.91, 3.78, 10.26], [-8.91, 2.52, 12.04], [0.0, 3.78, 12.04], [-7.12, 1.26, 12.04], [0.0, 0.0, 13.83], [-8.91, 1.26, 13.83], [-8.91, 3.78, 13.83], [-8.91, 2.52, 15.61], [0.0, 3.78, 15.61], [0.0, 1.26, 15.61], [0.0, 0.0, 17.39], [-8.91, 1.26, 17.39], [-8.91, 3.78, 17.39], [-8.91, 2.52, 19.17], [0.0, 3.78, 19.17], [0.0, 1.26, 19.17], [-0.06, 0.05, 20.93], [-8.93, 1.33, 20.85], [-8.81, 3.83, 21.06], [-8.91, 2.5, 22.66], [-0.12, 3.66, 22.63], [-10.51, 1.11, 22.95], [-0.01, 4.78, 24.45], [-9.1, 0.58, 25.52], [-9.06, 3.42, 24.46], [-2.81, 3.91, 49.36], [-3.38, 2.3, 48.43], [-0.44, 4.36, 48.49], [-1.94, 4.42, 48.2], [-2.29, 0.83, 47.8], [-5.05, 1.97, 47.57], [-9.83, 3.93, 47.24], [-2.31, 3.46, 47.01], [-10.48, 2.14, 46.54], [-8.19, 2.85, 46.52], [-8.7, 0.35, 46.55], [-5.05, 1.99, 46.06], [-1.74, 1.79, 46.0], [-7.13, 4.38, 45.77], [-9.1, 1.73, 46.01], [-5.38, 3.42, 45.56], [-6.05, 0.98, 45.44], [-3.7, 1.52, 45.43], [-1.01, 0.17, 44.86], [-4.45, 4.88, 44.62], [-9.1, 1.67, 44.47], [-1.11, 2.77, 44.17], [-7.58, 4.22, 43.83], [-1.45, 4.2, 43.78], [-2.97, 4.24, 43.56], [-0.08, 1.33, 43.39], [-8.18, 2.53, 42.98], [-5.31, 4.69, 42.79], [-6.82, 4.7, 42.57], [-0.75, 4.7, 42.49], [-7.2, 1.08, 42.15], [-9.82, 2.23, 41.92], [-3.82, 4.04, 41.77], [-7.22, 3.68, 41.5], [-4.66, 2.37, 40.97], [-2.31, 2.93, 40.88], [-2.98, 0.48, 40.82], [-9.87, 2.25, 40.39], [-6.6, 2.07, 40.38], [-1.25, 4.59, 40.38], [-3.32, 1.9, 40.36], [-10.21, 3.66, 39.94], [-0.2, 1.22, 39.87], [-8.54, 1.77, 39.78], [-5.98, 0.47, 39.25], [-9.37, 0.11, 38.98], [-3.37, 1.91, 38.83], [-5.99, 3.07, 38.6], [-1.75, 4.49, 38.27], [-6.37, 4.48, 38.19], [-7.89, 4.48, 37.96], [-5.02, 1.62, 37.77], [-2.41, 2.81, 37.39], [-10.23, 4.97, 37.21], [-1.05, 4.98, 36.98], [-5.67, 4.98, 36.9], [-1.43, 1.36, 36.56], [-4.06, 2.51, 36.33], [-8.74, 4.32, 36.18], [-1.46, 3.96, 35.91], [-9.58, 2.65, 35.38], [-7.23, 3.21, 35.29], [-7.9, 0.76, 35.23], [-4.11, 2.53, 34.8], [-0.83, 2.35, 34.79], [-6.17, 4.87, 34.79], [-8.24, 2.18, 34.77], [-4.44, 3.94, 34.35], [-5.12, 1.5, 34.28], [-2.77, 2.05, 34.2], [-0.21, 0.75, 33.67], [-3.6, 0.39, 33.39], [-8.29, 2.19, 33.24], [-0.23, 3.35, 33.02], [-6.67, 4.76, 32.68], [-0.61, 4.76, 32.6], [-2.12, 4.76, 32.37], [-9.94, 1.9, 32.19], [-7.37, 3.08, 31.76], [-4.45, 0.19, 31.6], [-5.97, 0.19, 31.39], [-10.52, 0.2, 31.34], [-6.37, 1.61, 30.99], [-9.0, 2.72, 30.61], [-2.95, 4.59, 30.56], [-6.39, 4.19, 30.34], [-3.69, 2.86, 29.84], [-1.34, 3.43, 29.8], [-2.01, 0.98, 29.58], [-9.0, 2.68, 29.06], [-5.7, 2.54, 29.29], [-0.23, 0.02, 29.4], [-2.34, 2.43, 29.17], [-9.34, 4.08, 28.52], [-9.99, 1.61, 28.55], [-7.65, 2.21, 28.49], [-5.14, 0.83, 28.42], [-8.51, 0.6, 27.43], [-2.35, 2.56, 27.67], [-5.14, 3.46, 27.57], [-5.28, 4.93, 27.26], [-6.67, 0.07, 26.54], [-3.86, 2.3, 26.56], [-4.11, 0.31, 26.29]], "largest_force_eV_per_A": 0.064}, "notes_on_the_results": {"warnings": ["The joined cell has rearranged, moving an atom of O in HfO₂ by 1.2 Å, and another search could end elsewhere."]}, "run_times": ["structure search with the learned potential PET-MAD and D3 (203 atoms): 645 s on 16 vCPUs (AMD EPYC).", "r²SCAN+rVV10 potentials and edges of a bulk crystal in our DFT code, 2 runs (3 to 26 atoms): 7 s each on 16 vCPUs (AMD EPYC, Intel Xeon).", "HSE06 band edges of a bulk crystal in our DFT code, 2 runs (3 to 26 atoms): 8 to 28 s each on 16 vCPUs (Intel Xeon).", "r²SCAN+rVV10 relaxation of a slab in our DFT code, 3 runs (99 to 203 atoms): 100 to 2,008 s each on 16 vCPUs (Intel Xeon).", "r²SCAN+rVV10 single point of a slab in our DFT code, 3 runs (99 to 203 atoms): 33 to 199 s each on 16 vCPUs (AMD EPYC)."]}